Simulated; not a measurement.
{"series": "Diffusion of Cr in place of Ru, with one Ru vacancy, along grain boundaries of RuAl (CsCl type)", "what_changes": "the boundary", "about": "These values are gathered from the members' own records, and the series may have further members that aren't given here. A pair of members is compared in the methods that have both. The methods disagree on it if two put it in opposite orders, each by more than any stated margin, and it's otherwise too close to tell if one is within that margin. Signs are counted likewise. A percentage is null where the mean size is within the margin. Agreement between methods doesn't show that they're right.", "quantities": [{"quantity": "migration barrier in the easiest direction, in eV"}, {"quantity": "segregation energy of the lowest state, in eV (negative where it's bound)", "methods_and_checks": ["r²SCAN forms and saddles in the DFT code, from a learned potential's search, with the other methods as single points on those structures, scaled to their own lattices. They're at 0 K, with one defect in a small periodic cell. Each migration barrier counts from the lowest state in its own cell, so a boundary that binds the mover can have a higher one than the crystal and still carry more. A migration barrier leaves out the cost of forming the defect. Antisites weren't sought beside a guest, while one of the host's own defects stands for any small group that was found with that atom less or more. Too few measurements could be compared to pass or fail our migration barriers in conducting compounds. The mean error of r²SCAN was 1.56 eV for 3 loosely measured activation energies of guests in films of TiN (205% of their size, with all of ours too high). Such measurements disagree widely, and a film may have open gaps between its grains. "], "members": [{"member": "Σ3 (112)[1-10] symmetric tilt boundary", "note": "For Cr in place of Ru, with one Ru vacancy, at the boundary: in this narrow cell it can travel through its periodic image, by a closed row of displaced atoms or by leaving a part of itself behind, which is no lone defect's route. Such forms, and the hops whose proposed paths do so, were set aside. ", "r²SCAN": -0.46, "PBEsol": -0.44, "RPBE": -0.37}, {"member": "Σ5 (310)[001] symmetric tilt boundary", "note": "For Cr in place of Ru, with one Ru vacancy, at the boundary: at its highest point along [001] the two sides have sheared by 0.5 Å, which one defect couldn't do to a wide boundary, so that barrier may depend on the cell's width.", "r²SCAN": -1.25, "PBEsol": -1.46, "RPBE": -1.3}, {"member": "Σ3 (111)[1-10] symmetric tilt boundary", "note": "For Cr in place of Ru, with one Ru vacancy, at the boundary: its route along [1-10] passes a form with an atom on another element's site, and such routes weren't sought systematically."}]}, {"quantity": "migration barrier in the easiest direction less the perfect crystal's, in eV"}, {"quantity": "activation energy of that mover's dilute flux in the easiest direction less the perfect crystal's, in eV (with the segregation energy counted)"}]}